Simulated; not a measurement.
{"property": "ideal shear strength", "host": "GaSb", "host_structure": "zinc-blende", "load": "shear on (1 1 0) along [0 0 1]", "series": ["Ideal strengths of zinc-blende GaSb", "The ideal strength of zinc-blende crystals in shear on (1 1 0) along [0 0 1]"], "definition": "The crystal's (1 1 0) planes, whose normal is z, are sheared evenly towards [0 0 1], which is x, with its atoms and the other five stresses relaxed. The ideal strength is the first peak of the true stress against the engineering strain, along a path that keeps the cell's periodicity and the symmetry that the load leaves. It is an upper bound for a crystal with no defects, and real ones usually fail far below it.", "method": "r²SCAN, PBEsol and RPBE each relaxed the crystal and followed its own path, in VASP 6.6.1 (a patched build), in a cell of 2 atoms with 4,096 k-points and Gaussian smearing of 0.1 eV. All values are from plane waves to 600 eV and the PAW datasets Ga_h and Sb_d_GW. Stresses were corrected for the basis's Pulay stress. An optimiser of ours relaxed whatever the load's symmetry leaves free, until what was left should change the stress by about 1% or 0.02 GPa, though a point, even the peak, can be some 6% high where the crystal is about to give way. The highest point was then nudged, within that symmetry, and relaxed again more tightly. A fall of under 2% or 0.03 GPa isn't counted as a peak. The peak is the highest calculated point, so its strain can be off by half a step, and its stress can be about 2% low. HSE06 is a single point at r²SCAN's peak, on 125 k-points. Its stress is the slope of its energy along that path, with r²SCAN's change to the finer mesh added, so it only estimates its own peak. The runs had no spin, and at the highest stress a start from parallel moments found no lower state. r²SCAN's path was tested near its highest stress, and further back if it was unstable there. The test took the phonons by finite displacements (Phonopy), at the 16 wavevectors of a supercell of 32 atoms with 36 k-points, and long waves in every direction from the elastic constants under that stress. It misses instabilities at other wavevectors, and any that has healed by that strain. Wavevectors are in the conventional cell's reciprocal vectors. Gaps are those on the k-mesh. There is no spin–orbit coupling, zero-point motion or temperature.", "known_errors": "On the cases calculated so far, the main method missed its check against published measurements, most of them taken from abstracts or at second hand: a crystal's lowest limit in shear differed from the stress at an indenter's first pop-in by 38% (1.9 GPa) at the median of 22 crystals, and was the higher in 12, and the order was right in 83% of the pairs whose measurements differ by over 30%. In a sample of cases, a finer k-mesh with less smearing moved most peaks by under 1%, but several metals' by up to 7%. Where a curve pauses, the mesh can also decide whether that pause counts as the first peak, and so change the value severalfold. Single points in a second code, our DFT code, on the same structures gave most peak stresses within 2%, and all over 1 GPa within 6%. Where PBEsol's peak was estimated in the same way as HSE06's, as a test, it missed that functional's own by 1% at the median, but by over 10% in a few cases.", "doubts": ["Some of these results are doubtful; see the notes after them."], "peak_stress_GPa": {"r2SCAN": 9.38, "PBEsol": 7.77, "RPBE": 6.94, "HSE06": 10.4}, "agreement": "The methods span 3.46 GPa, or 40% of their mean size.", "strain_at_the_peak_percent": {"r2SCAN": 29.5, "PBEsol": 26.8, "RPBE": 28.0}, "how_the_path_ends": {"r2SCAN, PBEsol and RPBE": "The stress passes through a smooth peak."}, "earlier_instability": "In r²SCAN no tested phonon or long wave is clearly unstable at a strain of 28.0%, where the stress is 99% of its highest.", "peak_stress_over_modulus_under_this_load_r2SCAN": 0.217, "unstrained_crystal": {"space_group": "F-43m (216)", "conventional_cell_to_which_the_indices_refer": {"r2SCAN": {"a_ang": 6.135}, "PBEsol": {"a_ang": 6.113}, "RPBE": {"a_ang": 6.283}}, "modulus_under_this_load_from_the_elastic_constants_r2SCAN_GPa": 43, "the_same_from_a_parabola_through_the_path's_first_three_points_r2SCAN_GPa": 43, "structure_r2SCAN": {"cell_ang": [[3.068, -2.169, 2.169], [3.068, 2.169, 2.169], [0.0, 0.0, 4.338]], "atoms_ang": ["Ga 0.000 0.000 0.000", "Sb 1.534 0.000 2.169"]}}, "path_r2SCAN": {"columns": ["strain_percent", "stress_GPa", "energy_meV_per_atom", "volume_change_percent", "strain_along_z_percent", "the_Ga–Sb_bond_that_stretches_most_ang", "gap_eV"], "rows": ["0.0 | 0.0 | 0.0 | 0.0 | 0.0 | 2.657 | 0.38", "1.4 | 0.61 | 0.8 | 0.0 | 0.0 | 2.665 | 0.33", "3.5 | 1.52 | 4.8 | 0.0 | 0.0 | 2.678 | 0.25", "7.0 | 3.01 | 19.1 | 0.1 | 0.1 | 2.702 | 0.0", "10.5 | 4.46 | 42.8 | 0.3 | 0.1 | 2.729 | 0.0", "14.0 | 5.74 | 75.5 | 0.5 | 0.2 | 2.756 | 0.0", "17.5 | 6.91 | 116.2 | 0.8 | 0.3 | 2.786 | 0.0", "21.0 | 8.03 | 165.5 | 1.1 | 0.7 | 2.821 | 0.0", "24.5 | 8.9 | 222.2 | 1.6 | 1.4 | 2.857 | 0.0", "28.0 | 9.32 | 285.2 | 2.1 | 2.3 | 2.895 | 0.0", "29.5 | 9.38 | 313.6 | 2.3 | 3.2 | 2.912 | 0.0", "31.5 | 9.28 | 354.3 | 2.5 | 4.7 | 2.93 | 0.0"]}, "tests_of_stability_r2SCAN": {"columns": ["strain_percent", "lowest_phonon", "stiffness_of_the_softest_long_wave_GPa"], "rows": ["28.0 | 1.00 THz at q = (0, 0.5, -0.5) | 3.4"]}, "path_PBEsol_strain_percent_and_stress_GPa": "0.0 0.0; 1.4 0.56; 3.5 1.38; 7.0 2.71; 10.5 3.96; 14.0 5.07; 17.5 6.2; 21.0 7.06; 24.5 7.6; 26.8 7.77; 28.0 7.76; 29.8 7.47", "path_RPBE_strain_percent_and_stress_GPa": "0.0 0.0; 1.4 0.48; 3.5 1.22; 7.0 2.39; 10.5 3.49; 14.0 4.48; 17.5 5.42; 21.0 6.18; 24.5 6.68; 28.0 6.94; 31.5 6.74", "at_the_highest_stress_r2SCAN": {"space_group": "Cm (8)", "stresses_xx_yy_zz_yz_xz_xy_GPa_tension_positive": [-0.01, -0.02, -0.01, 0.0, 9.38, 0.0], "bonds_in_the_cell_with_their_lengths_unstrained_and_here_ang": ["1 Ga–Sb: 2.66 to 2.91", "2 Ga–Sb: 2.66 to 2.69", "1 Ga–Sb: 2.66 to 2.62"], "structure": {"cell_ang": [[3.572, -2.249, 2.239], [3.572, 2.249, 2.239], [1.278, 0.0, 4.479]], "atoms_ang": ["Ga -0.007 0.000 0.122", "Sb 2.113 0.000 2.118"]}}, "gaps_there_on_HSE06's_mesh_eV": {"HSE06": 0.0, "r2SCAN": 0.0}, "notes_on_the_results": {"doubts": ["HSE06's estimate is rough, since on its coarser k-mesh the same estimate of r²SCAN's own stress is 11% off."]}, "run_times": ["r²SCAN relaxation of the crystal, in VASP (2 atoms): 235 s on 16 vCPUs (AMD EPYC).", "r²SCAN relaxations along the path, in VASP, 5 runs (2 atoms): 1,370 to 4,091 s each on 16 vCPUs (AMD EPYC, Intel Xeon).", "r²SCAN single point at the peak, and a trial of moments, in VASP (2 atoms): 1,458 s on 16 vCPUs (AMD EPYC).", "HSE06 single point at the peak, in VASP (2 atoms): 1,354 s on 32 vCPUs (Intel Xeon).", "r²SCAN single point at the peak, in VASP (2 atoms): 103 s on 16 vCPUs (AMD EPYC).", "r²SCAN phonons and stiffness of the unstrained crystal, in VASP (32 atoms): 6,868 s on 32 vCPUs (Intel Xeon).", "r²SCAN phonons and stiffness of the strained crystal, in VASP (32 atoms): 32,718 s on 32 vCPUs (AMD EPYC).", "PBEsol relaxation of the crystal, in VASP (2 atoms): 38 s on 16 vCPUs (AMD EPYC).", "PBEsol relaxations along the path, in VASP, 3 runs (2 atoms): 385 to 1,302 s each on 16 vCPUs (AMD EPYC, Intel Xeon).", "RPBE relaxation of the crystal, in VASP (2 atoms): 53 s on 16 vCPUs (AMD EPYC).", "RPBE relaxations along the path, in VASP, 2 runs (2 atoms): 515 to 1,333 s each on 16 vCPUs (AMD EPYC, Intel Xeon)."]}